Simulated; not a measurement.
{"series": "Fe in place of Cu at the dislocations of Cu", "what_changes": "the dislocation", "about": "These values are gathered from the members' own records, and the series may have further members that aren't given here. A pair of members is compared in the methods that have both. The methods disagree on it if two put it in opposite orders, each by more than any stated margin, and it's otherwise too close to tell if one is within that margin. Signs are counted likewise. A percentage is null where the mean size is within the margin. Agreement between methods doesn't show that they're right.", "quantities": [{"quantity": "the binding energy at the best place found, in eV (positive for attraction)", "methods_and_checks": ["Plane-wave PAW DFT, on periodic arrays of dislocations 1 to 4 nm apart. PBEsol relaxed the structures, or RPBE those of Fe, Co and Ni, and the other methods are single points. This kind of calculation narrowly missed its check against measurements. r²SCAN gave 9 of 13 bindings within a factor of 1.5 (median error 18%), while H in Al, N in Fe, O in Ta and Ag in Al were 36 to 70% too weak. Differences between like cases had 13 of 16 signs right, but a median error of 53%, where 50% was allowed. That covers only the hosts Al, Fe, Ni, Cu, Ag, Ta and W."], "members": [{"member": "1/2⟨110⟩ 60° dislocation", "note": "Its record lists doubts.", "PBEsol": 0.01, "r²SCAN": 0.07, "RPBE": 0.02}, {"member": "1/2⟨110⟩ edge dislocation", "note": "Its record lists doubts.", "PBEsol": 0.0, "r²SCAN": 0.04, "RPBE": -0.01}], "agreement": {"margin": 0.03, "all methods": {"on_each_member's_sign": {"agree": 0, "disagree": 0, "too_close_to_tell": 2}, "on_each_pair's_order": {"agree": 0, "disagree": 0, "too_close_to_tell": 1}}, "r²SCAN against PBEsol": {"on_each_member's_sign": {"agree": 0, "disagree": 0, "too_close_to_tell": 2}, "on_each_pair's_order": {"agree": 0, "disagree": 0, "too_close_to_tell": 1}, "mean_difference": 0.05, "mean_absolute_difference_as_percent_of_the_mean_size": null, "mean_absolute_difference_in_changes_between_members_as_percent_of_their_mean_size": null}, "RPBE against PBEsol": {"on_each_member's_sign": {"agree": 0, "disagree": 0, "too_close_to_tell": 2}, "on_each_pair's_order": {"agree": 0, "disagree": 0, "too_close_to_tell": 1}, "mean_difference": 0.0, "mean_absolute_difference_as_percent_of_the_mean_size": null, "mean_absolute_difference_in_changes_between_members_as_percent_of_their_mean_size": null}}}]}